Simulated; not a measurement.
{"property": "nucleation of a metal on a surface: a small cluster, flat against heaped", "metal": "Pt", "atoms": 6, "substrate": "Pt(111)", "series": ["Pt clusters on Pt(111), by the number of atoms", "Clusters of 6 atoms on Pt(111), by the metal", "Clusters of 6 Pt atoms, by the substrate"], "slab": "The slab was cut from the bulk crystal, and its lowest 32 atoms are held. Its cell has 64 atoms.", "method": "Plane-wave PAW DFT, with a dipole correction, a 3×3 k-mesh and 0.15 eV of Gaussian smearing, from which the energies are extrapolated to none. r²SCAN+rVV10 (cutoff 570 eV) chose the structures. RPBE (420 eV) and PBEsol (420 eV) relaxed those again wherever they give a value, with no wider search. Each of these has its own lattice constant. In the DFT code each final energy had a search for lower electronic states with collinear spins, which doesn't try every magnetic order. There is no spin–orbit, zero-point or thermal term, and no vibrations were calculated. The free atom is in each method's lowest state, which needn't be the real atom's.", "search": "The learned potentials PET-MAD-S v1.6.0 and PET-OMat-S v1.0.0 (with D3) relaxed 200 random, grown and altered starts, and any that split or came within 4.3 Å of its periodic image was dropped. r²SCAN+rVV10 at 450 eV on a 2×2 k-mesh shifted off Γ began to relax 19 of their low structures, and went on with 7, of which 4 had the full settings. A potential also chose some of the relaxations' steps, but every structure here ends on DFT's own forces (at most 0.06 eV/Å, or 0.08 in the other relaxed methods).", "definitions": "A cluster is heaped if an atom sits on top of others, or stands over 1.2 Å above one and clearly further from the slab, so an upright one counts. Any other is called flat, and can be tilted, puckered or even three-dimensional. Either may be a saddle. One under which a bond of the slab has parted counts apart, as reacted. Reactions, alloying and defects weren't searched for. But for their difference, the energies are of the lower of flat and heaped, and a positive binding is a gain.", "known_errors": "This method missed our own marks against measurements. In r²SCAN+rVV10, dimers' binding on metals had a median error of 47% (0.09 eV; always guessing the measured median gives 34%), too strong in 6 of 14, with the right sign in 10 of 11 changes over 0.1 eV. Lone atoms' binding, nearly all on metals, had a median error of 26% (0.53 eV; always guessing the measured median gives 15%), too strong in 21 of 26, with the right sign in 48 of 62 changes over 0.1 eV. Whether the flat cluster of six is the lower gave the observed wetting in 50 of 59 pairs, and wrongly said 'wets' in 9 and 'does not wet' in 0, while guessing that metals alone are wetted gets 50. No nitride, silica or passivated face was among these. A search of twice the effort from another seed, on 25 random pairs of this sort, ended over 0.1 eV lower for 8 of 129 structures and as much higher for 1 (by at most 1.2 eV, or 11% of that one's binding against free atoms). It found 6 forms that the first hadn't, and missed 3. With a denser mesh (and a metal one layer thicker) or a wider sheet, the binding per atom of 12 clusters of four against free atoms moved by at most 0.09 eV (2%). Heaped less flat moved by at most 0.11 eV (10% of its mean size), but for one case whose new search missed the lowest heap, by 2.0 eV.", "doubts": ["Some of these results are doubtful; see the notes after them."], "energies_eV": {"heaped less flat, for the whole cluster (positive if flat is lower)": {"r²SCAN+rVV10": 0.7, "RPBE": 0.59, "PBEsol": 0.69}, "binding per atom, against lone adatoms": {"r²SCAN+rVV10": 0.56, "RPBE": 0.43, "PBEsol": 0.68}, "binding of the last atom, against a lone adatom": {"r²SCAN+rVV10": 1.07, "RPBE": 0.86, "PBEsol": 1.21}, "energy per atom over the bulk metal": {"r²SCAN+rVV10": 0.7, "RPBE": 0.53, "PBEsol": 0.74}, "binding per atom, against free atoms": {"r²SCAN+rVV10": 5.41, "RPBE": 4.3, "PBEsol": 5.68}, "binding against two clusters, of 4 and 2 atoms": {"r²SCAN+rVV10": 1.59, "RPBE": 1.23, "PBEsol": 1.83}, "binding against two clusters, of 3 and 3 atoms": {"r²SCAN+rVV10": 1.28, "RPBE": 0.89, "PBEsol": 1.58}}, "agreement_on_the_sign": {"heaped less flat, for the whole cluster (positive if flat is lower)": "all 3 methods agree", "binding per atom, against lone adatoms": "all 3 methods agree"}, "structures_in_r²SCAN+rVV10": {"surface_cell_ang": [[11.1, 0.0], [5.55, 9.62]], "flat": {"shape": "planar", "raised_atoms": 0, "distances_between_neighbours_ang": [2.6, 2.6, 2.6, 2.6, 2.6, 2.6, 2.72, 2.72, 2.72], "each_atom's_nearest_in_the_slab_ang": ["Pt 2.70, Pt 2.71, Pt 2.73", "Pt 2.70, Pt 2.71, Pt 2.73", "Pt 2.61, Pt 2.61, Pt 2.64", "Pt 2.61, Pt 2.61, Pt 2.64", "Pt 2.70, Pt 2.70, Pt 2.73", "Pt 2.61, Pt 2.61, Pt 2.64"], "heights_over_the_clean_slab's_highest_atom_but_H_ang": [2.07, 2.07, 2.02, 2.02, 2.07, 2.02], "largest_move_of_a_slab_atom_but_H_ang": 0.17, "bader_charge_e": -0.2, "atoms'_Hirshfeld_moments_muB": [0.0, 0.0, 0.0, 0.0, 0.0, 0.0], "moment_of_the_cell_muB": 0.0, "work_function_eV": 5.26, "binding_within_the_cluster_lifted_off_and_frozen_eV": 18.72, "binding_of_that_frozen_cluster_to_the_slab_eV": 13.73, "distance_to_its_periodic_image_ang": 5.9, "atoms_from_its_middle_ang": ["Pt -1.36 0.79 0.03", "Pt 0.00 -1.57 0.03", "Pt 2.60 -1.50 -0.03", "Pt -2.60 -1.50 -0.02", "Pt 1.36 0.79 0.02", "Pt 0.00 3.00 -0.03"], "nearest_slab_atoms_ang": ["Pt 1.39 -2.55 -2.08", "Pt -1.51 2.47 -2.08", "Pt -2.90 0.07 -2.08", "Pt 1.51 2.47 -2.08", "Pt 2.90 0.07 -2.08", "Pt -1.39 -2.54 -2.08", "Pt 4.21 -2.43 -1.89", "Pt 0.00 4.86 -1.90", "Pt -4.21 -2.43 -1.90", "Pt 0.00 0.00 -2.21"]}, "heaped": {"shape": "three-dimensional", "raised_atoms": 1, "distances_between_neighbours_ang": [2.52, 2.58, 2.59, 2.59, 2.64, 2.65, 2.72, 2.74, 2.76, 2.76], "each_atom's_nearest_in_the_slab_ang": ["Pt 2.56, Pt 2.70, Pt 2.71", "Pt 2.58, Pt 2.66, Pt 2.66", "Pt 2.56, Pt 2.70, Pt 2.71", "Pt 2.59, Pt 2.62, Pt 2.64", "Pt 2.59, Pt 2.62, Pt 2.63", "Pt 3.66"], "heights_over_the_clean_slab's_highest_atom_but_H_ang": [2.04, 1.97, 2.04, 1.99, 1.99, 3.33], "largest_move_of_a_slab_atom_but_H_ang": 0.23, "bader_charge_e": -0.1, "atoms'_Hirshfeld_moments_muB": [0.0, 0.0, 0.0, 0.0, 0.0, 0.0], "moment_of_the_cell_muB": 0.0, "work_function_eV": 5.46, "binding_within_the_cluster_lifted_off_and_frozen_eV": 18.49, "binding_of_that_frozen_cluster_to_the_slab_eV": 13.26, "distance_to_its_periodic_image_ang": 6.5, "atoms_from_its_middle_ang": ["Pt -2.32 -0.67 -0.19", "Pt 0.00 -2.16 -0.26", "Pt 2.32 -0.66 -0.19", "Pt -1.29 1.77 -0.24", "Pt 1.28 1.76 -0.24", "Pt 0.00 -0.04 1.11"], "nearest_slab_atoms_ang": ["Pt 1.39 -1.48 -2.43", "Pt -1.38 -1.48 -2.42", "Pt 0.01 -3.94 -2.12", "Pt -1.39 3.53 -2.13", "Pt 1.41 3.53 -2.13", "Pt 2.92 1.07 -2.17", "Pt -2.91 1.06 -2.17", "Pt 0.00 1.01 -2.40", "Pt -4.18 -1.42 -2.00", "Pt 4.19 -1.41 -2.01"]}}, "lone_adatom": {"binding_against_the_free_atom_eV": {"r²SCAN+rVV10": 4.84, "RPBE": 3.87, "PBEsol": 4.99}, "in_r²SCAN+rVV10": {"each_atom's_nearest_in_the_slab_ang": ["Pt 2.54, Pt 2.54, Pt 2.54"], "heights_over_the_clean_slab's_highest_atom_but_H_ang": [1.86], "largest_move_of_a_slab_atom_but_H_ang": 0.14, "bader_charge_e": -0.04, "atoms'_Hirshfeld_moments_muB": [0.0], "moment_of_the_cell_muB": 0.0, "work_function_eV": 5.41}}, "free_atom's_unpaired_electrons": {"r²SCAN+rVV10": 2.0, "RPBE": 2.0, "PBEsol": 2.0}, "bulk_metal_cohesive_energy_eV": {"r²SCAN+rVV10": 6.11, "RPBE": 4.83, "PBEsol": 6.41}, "clean_slab_in_r²SCAN+rVV10": {"work_function_eV": 5.83}, "other_runs": "Those of the lone adatom, the clean slab and the other references are in this pair's record of two atoms, and each smaller cluster's in its own.", "notes_on_the_results": {"doubts": ["With 6 Pt a learned potential gave a lower structure that came too near its periodic image, such as an endless chain, so a larger cell may hold a lower and longer shape.", "The program questioned the state or energy of the lone adatom in r²SCAN+rVV10 (unconfirmed_nonmagnetic_state), the heaped cluster of 5 in r²SCAN+rVV10 (unconfirmed_nonmagnetic_state), the flat cluster in r²SCAN+rVV10 (unconfirmed_nonmagnetic_state), the heaped cluster in r²SCAN+rVV10 (unconfirmed_nonmagnetic_state), the clean slab in r²SCAN+rVV10 (unconfirmed_nonmagnetic_state) and the free atom in PBEsol (fractionally_occupied_shell)."]}, "run_times": ["search for a cluster's structures on the learned potential PET-MAD-S v1.6.0 (70 atoms): 354 s on 8 vCPUs (AMD EPYC).", "search for a cluster's structures on the learned potential PET-OMat-S v1.0.0 (70 atoms): 219 s on 8 vCPUs (Intel Xeon).", "r²SCAN+rVV10 points of a first look at a cluster (first steps chosen on PET-MAD-S v1.6.0, corrected to them), in the DFT code, 10 runs (70 atoms): 104 to 198 s each on 8 vCPUs (AMD EPYC 9755, Intel Xeon).", "r²SCAN+rVV10 points of a first look at a cluster (first steps chosen on PET-OMat-S v1.0.0, corrected to them), in the DFT code, 9 runs (70 atoms): 75 to 266 s each on 8 vCPUs (AMD EPYC, AMD EPYC 9755, Intel Xeon).", "r²SCAN+rVV10 points that relax a cluster, with the search for lower states (first steps chosen on PET-OMat-S v1.0.0, corrected to them), in the DFT code, 3 runs (70 atoms): 2,382 to 4,363 s each on 16 vCPUs (AMD EPYC, Intel Xeon 6975P-C, Intel Xeon Platinum 8488C).", "r²SCAN+rVV10 points that relax a cluster, with the search for lower states (first steps chosen on PET-MAD-S v1.6.0, corrected to them), in the DFT code (70 atoms): 1,773 s on 16 vCPUs (Intel Xeon).", "RPBE points that relax a cluster, with the search for lower states (first steps chosen on PET-OMat-S v1.0.0, corrected to them), in the DFT code, 2 runs (70 atoms): 320 to 717 s each on 16 vCPUs (AMD EPYC, Intel Xeon).", "PBEsol points that relax a cluster, with the search for lower states (first steps chosen on PET-OMat-S v1.0.0, corrected to them), in the DFT code, 2 runs (70 atoms): 352 to 355 s each on 16 vCPUs (AMD EPYC, Intel Xeon).", "r²SCAN+rVV10 single points of a cluster lifted off its slab, with the search for lower states, in the DFT code, 2 runs (6 atoms): 268 to 587 s each on 8 vCPUs (AMD EPYC 9755, Intel Xeon)."]}